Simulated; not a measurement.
{"formula": "CaAuGa3", "space_group": "Cmcm", "property": "Bader charges", "method": {"name": "r²SCAN, with Bader's analysis of the density", "program": "our DFT code", "known_error": "In our tests on over 100 crystals, our DFT code's and VASP's mean charges of an element differed by 0.01 e in the median, and by about 0.3 e at most, in perchlorates, where our DFT code's match a calculation with all the electrons."}, "notes": ["Sites are numbered by element in the order of the structure's list, and are given only where an element's atoms differ by 0.05 e or more.", "A Bader charge is not an oxidation state: in a salt it's usually smaller, and in an alloy it also counts how the atoms share the space.", "Our own script averages the atoms' charges, and gives any maximum of the density on a bond between two like atoms of a non-metal or metalloid to those atoms.", "Electrons between the atoms, as in an electride, count as an atom's unless the density has a maximum there.", "The values leave out spin–orbit coupling."], "values": {"mean_charges_e": {"Ca": 1.43, "Au": -1.31, "Ga": -0.04}, "charges_of_unlike_sites_e": {"Ga1": -0.32, "Ga2": 0.09}, "mean_basin_volumes_Å3": {"Ca": 14.3, "Au": 27.9, "Ga": 18.9}}, "structure": {"cell": {"a": 5.936, "b": 11.287, "c": 5.907}, "sites": [["Ca", "4c", 0, 0.2497, 0.25], ["Au", "4c", 0, 0.8615, 0.25], ["Ga", "4c", 0, 0.639, 0.25], ["Ga", "8e", 0.2532, 0, 0]], "relaxed_in": "r²SCAN", "starting_structure": "a guess, made by putting other elements into another crystal's structure, and relaxing or resizing it with learned potentials"}, "ground_state": {"method": "r²SCAN", "program": "our DFT code", "energy_above_hull_meV_per_atom": 0, "magnetic_order": "none"}, "run_times": {"this_property": ["Our DFT code, r²SCAN single point with Bader charges (10 atoms, 432 k-points): 33 s on 4 vCPUs (AMD EPYC)."]}}